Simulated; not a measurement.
{"material": "R-3m BaGeF₆(10-10) on Fd-3m C(100)", "family": "junctions of semiconductors and insulators", "design": {"substrate": "C", "film": "BaGeF6", "fit": 1}, "method": "One abrupt interface between two stoichiometric slabs in vacuum, at 0 K, with the film strained to the substrate. Indices are on the axes of each space group's standard setting. Each crystal was relaxed beforehand in r²SCAN+rVV10 in VASP. The learned potential PET-MAD ranked its faces and endings, and with D3 chose the arrangement, and but for magnetic metals and some other magnets set the film's thinning and inner displacements and each slab's far face, which DFT holds as they are. r²SCAN+rVV10 in our DFT code (PAW, 480 eV, dipole correction) relaxed up to 6 Å on each side of the interface, and the same atoms of each slab alone, for up to three pairs of endings. The values are those of the pair with the highest work of separation less the cost of its two cuts, which is the potential's less what the bare slabs gain in DFT. Band edges are those of the unstrained bulk crystals in HSE06, plus any spin–orbit shift from r²SCAN in VASP, lined up by the atoms' potentials in each slab's middle, and followed to the interface along any field there.", "check_against_measurements": {"summary": "The valence offsets were compared with published measurements on 103 pairs, whatever face was measured, and the conduction offsets on 40, many of them derived from measured gaps. They were 0.91 and 0.93 eV off (root mean square). Half of the valence offsets were within 0.38 eV, but 19 missed by over 1 eV, and the worst by 3.9 eV. Sorted afterwards, those with a face that is said to be made neutral by a partly filled plane, or with a warning of a field, did no better than predicting no change, and those with a gap of over 6 eV were about 1.2 eV off. The work and the dipole are unchecked. About a fifth of the library was added after this comparison: most of its magnets, ordered alloys and semimetals, every crystal of over 24 atoms, and those with Pr, Nd or a noble gas.", "properties": {"valence offset": {"bar": "missed, with a mean error in a change of 0.92 eV, against a bar of 0.35 and 1.76 for predicting no change", "least_change_taken_as_resolved": "0.95 eV"}, "conduction offset": {"bar": "missed, with a mean error in a change of 0.70 eV, against a bar of 0.35 and 1.42 for predicting no change", "least_change_taken_as_resolved": "0.95 eV"}}}, "known_limit": "Our DFT code often warns that a k-mesh, which is shifted off Γ, lacks the crystal's symmetry. For 107 bulk crystals with that warning, the HSE06 gaps were within 0.1 eV of VASP's. Its effect on the slabs is untested.", "warnings": ["Nothing tests how far the two crystals would react in time, or whether this interface could be grown. Other faces, endings or oxygen contents can give very different values."], "caution": "Some of these results are doubtful; see the notes after them.", "substrate": {"formula": "C", "space_group": "Fd-3m", "lattice_lengths_A": [3.559, 3.559, 3.559], "face": "(100)", "cells_in_the_ending": 1, "outer_planes_before_relaxing": "C, C at 0.9 Å, C at 1.8 Å, C at 2.7 Å", "hse06_gap_eV": 5.3, "r2scan_rvv10_gap_without_spin_orbit_coupling_eV": 4.34, "spin_orbit_coupling_included": false, "bare_ionisation_energy_eV": 6.67, "bare_electron_affinity_eV": 1.36}, "film": {"formula": "BaGeF6", "space_group": "R-3m", "lattice_lengths_A": [7.271, 7.271, 7.058], "face": "(10-10)", "cells_in_the_ending": 1, "outer_planes_before_relaxing": "F, F₂ at 0.7 Å, BaGe at 1.4 Å, F₃ at 2.1 Å (the cut goes through a plane of F₃, and leaves it partly filled, with F)", "on_the_relaxed_bare_face": "each element's outermost atom lies at a depth of 0.0 Å for F, 1.3 Å for Ge and 1.5 Å for Ba", "note": "The lattice lengths are the unstrained crystal's, and the bare levels the strained film's.", "hse06_gap_eV": 8.56, "r2scan_rvv10_gap_without_spin_orbit_coupling_eV": 7.0, "spin_orbit_coupling_included": true, "bare_ionisation_energy_eV": 10.77, "bare_electron_affinity_eV": 2.21}, "fit": "1 cell of BaGeF₆(10-10) on 8 of C(100), with [1-210] along [001], in 50.7 Å² and 216 atoms; the film is strained by +0.8% and −2.1% in the plane and +1.1% along its normal", "values": {"valence_offset_eV": -4.05, "conduction_offset_eV": -0.8, "work_of_separation_J_per_m2": 0.29, "shortest_distance_across_A": 2.59, "interface_dipole_eV": 0.05, "alignment": "staggered (type II), with the lower conduction edge in BaGeF₆ and the higher valence edge in C"}, "standard_errors": {}, "definitions": {"valence_offset_eV": "The film's valence edge less the substrate's.", "conduction_offset_eV": "The film's conduction edge less the substrate's.", "work_of_separation_J_per_m2": "The energy to part the interface into two relaxed slabs, with the film still strained.", "shortest_distance_across_A": "The shortest distance between an atom of the substrate and one of the film.", "interface_dipole_eV": "How far joining raises the film's levels against the substrate's, from where a common vacuum level puts them."}, "search": ["the learned potential PET-MAD, with D3's dispersion, relaxed 32 placings, and has a work of separation of 0.21 J/m² for this one", "C ends, before relaxing and in one cell of its face, in C, C at 0.9 Å, C at 1.8 Å, C at 2.7 Å", "BaGeF₆ ends, before relaxing and in one cell of its face, in F, F₂ at 0.7 Å, BaGe at 1.4 Å, F₃ at 2.1 Å (the cut goes through a plane of F₃, and leaves it partly filled, with F)", "the far face of C, away from the interface, is capped with hydrogen, which the count of atoms includes"], "other_endings": [], "bonding": "shortest distance across 2.59 Å (F–C, the film's atom first); contacts within 1.17 times their covalent radii and 0.7 Å of both atoms' shortest: none", "structure": {"cell_A": [[5.033, 5.033, 0.0], [-5.033, 5.033, 0.0], [0.0, 0.0, 50.4]], "symbols": "C C C C C C C C C C C C C C C C H H C C C C C C C C C C C C C C C C H H C C C C C C C C C C C C C C C C H H C C C C C C C C C C C C C C C C H H C C C C C C C C C C C C C C C C H H C C C C C C C C C C C C C C C C H H C C C C C C C C C C C C C C C C H H C C C C C C C C C C C C C C C C H H F F F Ba Ge F F F F F F Ba Ge F F F F F F Ba Ge F F F F F F Ba Ge F F F F F F Ba Ge F F F F F F Ba Ge F F F F F F Ba Ge F F F F F F Ba Ge F F F F F F Ba Ge F F F", "substrate_atoms": 144, "positions_from_the_learned_potential_A": [[-2.37, 3.78, 8.25], [2.51, 7.55, 9.08], [-1.26, 2.52, 9.98], [-1.26, 3.77, 10.86], [-2.52, 3.77, 11.75], [-2.52, 2.52, 12.64], [-1.26, 2.52, 13.53], [-1.26, 3.77, 14.42], [-2.52, 3.77, 15.31], [-2.52, 2.52, 16.2], [-1.26, 2.52, 17.09], [-1.27, 3.77, 17.97], [-2.52, 3.78, 18.92], [-2.51, 2.52, 19.86], [-1.18, 2.52, 20.68], [-0.68, 3.77, 21.32], [-2.76, 3.78, 7.23], [-1.36, 3.77, 7.99], [-2.37, 6.29, 8.25], [-2.52, 5.03, 9.08], [-1.26, 5.03, 9.98], [-1.26, 6.29, 10.86], [-2.52, 6.29, 11.75], [-2.52, 5.03, 12.64], [-1.26, 5.03, 13.53], [-1.26, 6.29, 14.42], [-2.52, 6.29, 15.31], [-2.52, 5.03, 16.2], [-1.26, 5.03, 17.09], [-1.27, 6.29, 17.97], [-2.52, 6.3, 18.93], [-2.52, 5.04, 19.87], [-1.18, 5.03, 20.69], [-0.68, 6.29, 21.32], [-2.76, 6.29, 7.23], [-1.36, 6.29, 7.99], [0.15, 1.26, 8.25], [5.03, 5.03, 9.08], [-3.78, 5.03, 9.98], [-3.77, 6.29, 10.86], [-0.0, 1.26, 11.75], [0.0, 0.0, 12.64], [-3.77, 5.03, 13.53], [1.26, 1.26, 14.42], [0.0, 1.26, 15.31], [0.0, 0.0, 16.2], [-3.77, 5.03, 17.09], [-3.76, 6.29, 17.98], [-0.0, 1.26, 18.8], [5.02, 5.03, 19.63], [-3.86, 5.03, 20.68], [0.67, 1.25, 21.32], [-0.25, 1.26, 7.23], [1.15, 1.26, 7.99], [0.15, 3.78, 8.25], [-0.01, 2.52, 9.08], [1.26, 2.52, 9.98], [1.26, 3.77, 10.86], [-0.0, 3.77, 11.75], [0.0, 2.52, 12.64], [1.26, 2.52, 13.53], [1.26, 3.77, 14.42], [0.0, 3.77, 15.31], [0.0, 2.52, 16.2], [1.26, 2.52, 17.09], [1.27, 3.78, 17.97], [0.0, 3.77, 18.8], [0.0, 2.51, 19.62], [1.17, 2.51, 20.68], [0.7, 3.77, 21.36], [-0.25, 3.78, 7.23], [1.15, 3.77, 7.99], [0.15, 6.29, 8.25], [-0.01, 5.03, 9.08], [1.26, 5.03, 9.98], [1.26, 6.29, 10.86], [-0.0, 6.29, 11.75], [0.0, 5.03, 12.64], [1.26, 5.03, 13.53], [1.26, 6.29, 14.42], [0.0, 6.29, 15.31], [0.0, 5.03, 16.2], [1.26, 5.03, 17.09], [1.27, 6.29, 17.97], [0.0, 6.3, 18.8], [0.0, 5.03, 19.63], [1.17, 5.03, 20.68], [0.7, 6.29, 21.33], [-0.25, 6.29, 7.23], [1.15, 6.29, 7.99], [0.15, 8.81, 8.25], [-0.01, 7.55, 9.08], [1.26, 7.55, 9.98], [-3.77, 3.77, 10.86], [-0.0, 8.81, 11.75], [0.0, 7.55, 12.64], [1.26, 7.55, 13.53], [-3.77, 3.77, 14.42], [0.0, 8.81, 15.31], [0.0, 7.55, 16.2], [1.26, 7.55, 17.09], [-3.76, 3.78, 17.97], [-0.0, 8.81, 18.8], [0.0, 7.55, 19.63], [1.18, 7.55, 20.67], [0.69, 8.81, 21.34], [-0.25, 8.81, 7.23], [1.15, 8.8, 7.99], [2.66, 3.78, 8.25], [2.51, 2.52, 9.08], [-1.26, 7.55, 9.98], [-1.26, 8.81, 10.86], [2.52, 3.77, 11.75], [2.52, 2.52, 12.64], [-1.26, 7.55, 13.53], [3.77, 3.77, 14.42], [2.52, 3.77, 15.31], [2.52, 2.52, 16.2], [-1.26, 7.55, 17.09], [3.76, 3.77, 17.97], [2.52, 3.78, 18.92], [2.52, 2.52, 19.87], [-1.18, 7.55, 20.68], [-0.69, 8.81, 21.34], [2.27, 3.78, 7.23], [3.67, 3.77, 7.99], [2.66, 6.29, 8.25], [2.51, 5.03, 9.08], [3.77, 5.03, 9.98], [-1.26, 1.26, 10.86], [2.52, 6.29, 11.75], [2.52, 5.03, 12.64], [3.77, 5.03, 13.53], [-1.26, 1.26, 14.42], [2.52, 6.29, 15.31], [2.52, 5.03, 16.2], [3.77, 5.03, 17.09], [3.76, 6.29, 17.97], [2.51, 6.29, 18.92], [2.52, 5.03, 19.86], [3.85, 5.03, 20.68], [-0.71, 1.26, 21.35], [2.27, 6.29, 7.23], [3.67, 6.29, 7.99], [-2.82, 6.49, 43.17], [1.47, 3.94, 42.49], [-0.27, 2.21, 42.51], [-1.11, 4.76, 41.63], [1.38, 2.29, 41.83], [2.98, 5.73, 40.97], [-3.79, 5.65, 41.07], [-2.0, 7.45, 41.05], [-2.77, 3.12, 40.43], [0.54, 6.41, 40.43], [0.64, 3.01, 40.31], [-0.39, 9.09, 39.6], [2.16, 6.53, 39.63], [-1.25, 4.87, 38.89], [2.01, 4.92, 38.83], [-1.27, 1.67, 38.82], [-1.86, 7.28, 38.21], [-3.65, 5.57, 38.19], [1.33, 7.33, 38.25], [0.53, 3.14, 37.5], [-2.0, 5.66, 37.45], [-0.43, 9.06, 36.78], [-2.18, 4.03, 36.72], [-0.35, 5.72, 36.73], [-0.99, 1.42, 36.08], [2.21, 4.76, 36.07], [-2.74, 6.45, 36.02], [1.35, 7.34, 35.34], [3.86, 4.82, 35.34], [0.41, 3.19, 34.66], [-1.34, 8.22, 34.6], [-4.55, 4.88, 34.61], [-0.15, 5.61, 33.96], [-1.98, 3.92, 33.95], [3.13, 5.61, 33.89], [-2.85, 6.5, 33.22], [-0.33, 3.98, 33.22], [1.25, 7.39, 32.53], [-0.5, 2.35, 32.48], [1.32, 4.04, 32.48], [-4.35, 4.77, 31.83], [-1.14, 8.12, 31.83], [-1.07, 4.77, 31.77], [3.03, 5.66, 31.09], [0.51, 8.18, 31.09], [-2.94, 6.55, 30.41], [0.34, 6.55, 30.35], [-2.87, 3.2, 30.36], [1.52, 3.94, 29.71], [-0.3, 2.24, 29.7], [-0.23, 8.97, 29.65], [-1.19, 4.81, 28.98], [1.35, 2.32, 28.98], [2.96, 5.57, 28.14], [-3.83, 5.74, 28.18], [-2.02, 7.43, 28.27], [-2.75, 2.96, 27.73], [0.55, 6.2, 27.41], [0.62, 3.13, 27.54], [-0.26, 8.93, 26.86], [2.22, 6.46, 26.77], [-1.56, 4.76, 26.15], [2.19, 4.9, 25.84], [-1.14, 1.6, 26.1], [-2.0, 7.25, 25.52], [-3.81, 5.51, 25.14], [1.53, 7.41, 25.45], [0.46, 3.22, 24.84], [-2.05, 5.65, 24.64], [-2.06, 4.11, 23.74], [-0.31, 5.77, 24.26], [-2.63, 6.61, 23.23]], "relaxed_positions_A": [[-2.37, 3.78, 8.25], [2.51, 7.55, 9.08], [-1.26, 2.52, 9.98], [-1.26, 3.77, 10.86], [-2.52, 3.77, 11.75], [-2.52, 2.52, 12.64], [-1.26, 2.52, 13.53], [-1.26, 3.77, 14.42], [-2.52, 3.77, 15.31], [-2.52, 2.52, 16.2], [-1.26, 2.52, 17.09], [-1.27, 3.78, 17.97], [-2.52, 3.78, 18.94], [-2.52, 2.52, 19.89], [-1.17, 2.52, 20.69], [-0.68, 3.78, 21.34], [-2.76, 3.78, 7.23], [-1.36, 3.77, 7.99], [-2.37, 6.29, 8.25], [-2.52, 5.03, 9.08], [-1.26, 5.03, 9.98], [-1.26, 6.29, 10.86], [-2.52, 6.29, 11.75], [-2.52, 5.03, 12.64], [-1.26, 5.03, 13.53], [-1.26, 6.29, 14.42], [-2.52, 6.29, 15.31], [-2.52, 5.03, 16.2], [-1.26, 5.03, 17.09], [-1.27, 6.29, 17.98], [-2.52, 6.29, 18.94], [-2.52, 5.03, 19.89], [-1.17, 5.04, 20.69], [-0.67, 6.29, 21.35], [-2.76, 6.29, 7.23], [-1.36, 6.29, 7.99], [0.15, 1.26, 8.25], [5.03, 5.03, 9.08], [-3.78, 5.03, 9.98], [-3.77, 6.29, 10.86], [-0.0, 1.26, 11.75], [0.0, 0.0, 12.64], [-3.77, 5.03, 13.53], [1.26, 1.26, 14.42], [0.0, 1.26, 15.31], [0.0, 0.0, 16.2], [-3.77, 5.03, 17.09], [-3.76, 6.29, 17.98], [-0.0, 1.26, 18.8], [5.03, 5.03, 19.63], [-3.87, 5.03, 20.7], [0.68, 1.26, 21.34], [-0.25, 1.26, 7.23], [1.15, 1.26, 7.99], [0.15, 3.78, 8.25], [-0.01, 2.52, 9.08], [1.26, 2.52, 9.98], [1.26, 3.77, 10.86], [-0.0, 3.77, 11.75], [0.0, 2.52, 12.64], [1.26, 2.52, 13.53], [1.26, 3.77, 14.42], [0.0, 3.77, 15.31], [0.0, 2.52, 16.2], [1.26, 2.52, 17.09], [1.27, 3.77, 17.97], [0.0, 3.77, 18.8], [0.0, 2.52, 19.63], [1.17, 2.52, 20.69], [0.7, 3.77, 21.39], [-0.25, 3.78, 7.23], [1.15, 3.77, 7.99], [0.15, 6.29, 8.25], [-0.01, 5.03, 9.08], [1.26, 5.03, 9.98], [1.26, 6.29, 10.86], [-0.0, 6.29, 11.75], [0.0, 5.03, 12.64], [1.26, 5.03, 13.53], [1.26, 6.29, 14.42], [0.0, 6.29, 15.31], [0.0, 5.03, 16.2], [1.26, 5.03, 17.09], [1.27, 6.29, 17.97], [0.0, 6.29, 18.8], [0.01, 5.03, 19.63], [1.17, 5.03, 20.69], [0.7, 6.29, 21.37], [-0.25, 6.29, 7.23], [1.15, 6.29, 7.99], [0.15, 8.81, 8.25], [-0.01, 7.55, 9.08], [1.26, 7.55, 9.98], [-3.77, 3.77, 10.86], [-0.0, 8.81, 11.75], [0.0, 7.55, 12.64], [1.26, 7.55, 13.53], [-3.77, 3.77, 14.42], [0.0, 8.81, 15.31], [0.0, 7.55, 16.2], [1.26, 7.55, 17.09], [-3.76, 3.78, 17.98], [0.0, 8.81, 18.8], [0.0, 7.55, 19.63], [1.17, 7.55, 20.69], [0.68, 8.81, 21.37], [-0.25, 8.81, 7.23], [1.15, 8.8, 7.99], [2.66, 3.78, 8.25], [2.51, 2.52, 9.08], [-1.26, 7.55, 9.98], [-1.26, 8.81, 10.86], [2.52, 3.77, 11.75], [2.52, 2.52, 12.64], [-1.26, 7.55, 13.53], [3.77, 3.77, 14.42], [2.52, 3.77, 15.31], [2.52, 2.52, 16.2], [-1.26, 7.55, 17.09], [3.76, 3.78, 17.97], [2.52, 3.78, 18.94], [2.52, 2.52, 19.89], [-1.16, 7.55, 20.69], [-0.69, 8.81, 21.38], [2.27, 3.78, 7.23], [3.67, 3.77, 7.99], [2.66, 6.29, 8.25], [2.51, 5.03, 9.08], [3.77, 5.03, 9.98], [-1.26, 1.26, 10.86], [2.52, 6.29, 11.75], [2.52, 5.03, 12.64], [3.77, 5.03, 13.53], [-1.26, 1.26, 14.42], [2.52, 6.29, 15.31], [2.52, 5.03, 16.2], [3.77, 5.03, 17.09], [3.76, 6.29, 17.97], [2.52, 6.29, 18.94], [2.52, 5.03, 19.89], [3.87, 5.03, 20.69], [-0.7, 1.26, 21.39], [2.27, 6.29, 7.23], [3.67, 6.29, 7.99], [-2.84, 6.42, 43.1], [1.45, 3.87, 42.41], [-0.29, 2.14, 42.43], [-1.13, 4.69, 41.56], [1.35, 2.22, 41.76], [2.96, 5.66, 40.9], [-3.81, 5.59, 40.99], [-2.02, 7.38, 40.98], [-2.8, 3.06, 40.36], [0.51, 6.34, 40.36], [0.62, 2.94, 40.23], [-0.41, 9.02, 39.53], [2.14, 6.46, 39.56], [-1.27, 4.8, 38.82], [1.98, 4.85, 38.76], [-1.3, 1.6, 38.74], [-1.88, 7.22, 38.13], [-3.67, 5.5, 38.12], [1.31, 7.27, 38.18], [0.51, 3.07, 37.42], [-2.03, 5.59, 37.38], [-0.45, 9.0, 36.71], [-2.2, 3.96, 36.65], [-0.38, 5.65, 36.66], [-1.02, 1.35, 36.01], [2.19, 4.69, 36.0], [-2.77, 6.39, 35.94], [1.33, 7.27, 35.27], [3.84, 4.76, 35.27], [0.39, 3.13, 34.58], [-1.36, 8.16, 34.53], [-4.57, 4.81, 34.53], [-0.18, 5.55, 33.88], [-2.0, 3.86, 33.88], [3.1, 5.55, 33.82], [-2.87, 6.43, 33.14], [-0.35, 3.92, 33.14], [1.23, 7.32, 32.46], [-0.52, 2.29, 32.4], [1.3, 3.97, 32.41], [-4.37, 4.71, 31.76], [-1.17, 8.05, 31.75], [-1.09, 4.71, 31.7], [3.0, 5.59, 31.02], [0.49, 8.11, 31.02], [-2.96, 6.48, 30.34], [0.32, 6.48, 30.28], [-2.89, 3.14, 30.29], [1.5, 3.87, 29.64], [-0.33, 2.18, 29.63], [-0.25, 8.9, 29.58], [-1.22, 4.74, 28.88], [1.33, 2.25, 28.9], [2.93, 5.51, 28.1], [-3.85, 5.67, 28.13], [-2.04, 7.37, 28.22], [-2.77, 2.89, 27.68], [0.52, 6.15, 27.38], [0.61, 3.06, 27.46], [-0.3, 8.88, 26.78], [2.19, 6.4, 26.72], [-1.59, 4.7, 26.14], [2.14, 4.83, 25.81], [-1.17, 1.54, 26.04], [-2.04, 7.19, 25.56], [-3.83, 5.45, 25.14], [1.5, 7.34, 25.4], [0.42, 3.14, 24.73], [-2.08, 5.61, 24.65], [-2.11, 4.07, 23.73], [-0.34, 5.73, 24.27], [-2.66, 6.6, 23.26]], "largest_force_eV_per_A": 0.047}, "notes_on_the_results": {"warnings": ["Alone, the slab of C has states deep in its gap, as a face that isn't fully reconstructed does. Its bare levels, the dipole and the work may therefore be far from a real surface's, and so may the line-up where the crystals hardly bond.", "BaGeF₆'s bare levels, and so the dipole, are those of its partly filled plane, and may be far from a real surface's. So may the line-up, where the crystals hardly bond."]}, "run_times": ["structure search with the learned potential PET-MAD and D3 (216 atoms): 945 s on 16 vCPUs (AMD EPYC).", "r²SCAN+rVV10 potentials and edges of a bulk crystal in our DFT code, 2 runs (2 to 8 atoms): 5 to 7 s each on 16 vCPUs (AMD EPYC).", "HSE06 band edges of a bulk crystal in our DFT code, 2 runs (2 to 8 atoms): 4 to 10 s each on 16 vCPUs (AMD EPYC, Intel Xeon).", "r²SCAN+rVV10 relaxation of a slab in our DFT code, 3 runs (72 to 216 atoms): 87 to 1,193 s each on 16 vCPUs (Intel Xeon).", "r²SCAN+rVV10 single point of a slab in our DFT code, 3 runs (72 to 216 atoms): 64 to 361 s each on 16 vCPUs (Intel Xeon)."]}